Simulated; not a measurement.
{"material": "Cmc2₁ SrBi₂Ta₂O₉(100) on I-42d ZnSiAs₂(100)", "family": "junctions of semiconductors and insulators", "design": {"substrate": "ZnSiAs2", "film": "SrBi2Ta2O9", "fit": 1}, "method": "One abrupt interface between two stoichiometric slabs in vacuum, at 0 K, with the film strained to the substrate. Indices are on the axes of each space group's standard setting. Each crystal was relaxed beforehand in r²SCAN+rVV10 in VASP. The learned potential PET-MAD ranked its faces and endings, and with D3 chose the arrangement, and but for magnetic metals and some other magnets set the film's thinning and inner displacements and each slab's far face, which DFT holds as they are. r²SCAN+rVV10 in our DFT code (PAW, 480 eV, dipole correction) relaxed up to 6 Å on each side of the interface, and the same atoms of each slab alone, for up to three pairs of endings. The values are those of the pair with the highest work of separation less the cost of its two cuts, which is the potential's less what the bare slabs gain in DFT. Band edges are those of the unstrained bulk crystals in HSE06, plus any spin–orbit shift from r²SCAN in VASP, lined up by the atoms' potentials in each slab's middle, and followed to the interface along any field there.", "check_against_measurements": {"summary": "The valence offsets were compared with published measurements on 103 pairs, whatever face was measured, and the conduction offsets on 40, many of them derived from measured gaps. They were 0.91 and 0.93 eV off (root mean square). Half of the valence offsets were within 0.38 eV, but 19 missed by over 1 eV, and the worst by 3.9 eV. Sorted afterwards, those with a face that is said to be made neutral by a partly filled plane, or with a warning of a field, did no better than predicting no change, and those with a gap of over 6 eV were about 1.2 eV off. The work and the dipole are unchecked. About a fifth of the library was added after this comparison: most of its magnets, ordered alloys and semimetals, every crystal of over 24 atoms, and those with Pr, Nd or a noble gas.", "properties": {"valence offset": {"bar": "missed, with a mean error in a change of 0.92 eV, against a bar of 0.35 and 1.76 for predicting no change", "least_change_taken_as_resolved": "0.95 eV"}, "conduction offset": {"bar": "missed, with a mean error in a change of 0.70 eV, against a bar of 0.35 and 1.42 for predicting no change", "least_change_taken_as_resolved": "0.95 eV"}}}, "warnings": ["Only those faces of SrBi₂Ta₂O₉ that have small cells were tried, so it may have one of lower energy.", "Nothing tests how far the two crystals would react in time, or whether this interface could be grown. Other faces, endings or oxygen contents can give very different values."], "caution": "Some of these results are doubtful; see the notes after them.", "substrate": {"formula": "ZnSiAs2", "space_group": "I-42d", "lattice_lengths_A": [5.592, 5.592, 10.902], "face": "(100)", "cells_in_the_ending": 1, "outer_planes_before_relaxing": "As₂, Zn₂Si₂ at 1.4 Å, As₄ at 2.8 Å (the cut goes through a plane of As₄, and leaves it partly filled, with As₂)", "on_the_relaxed_bare_face": "each element's outermost atom lies at a depth of 0.0 Å for As, 1.5 Å for Si and 1.6 Å for Zn", "hse06_gap_eV": 1.69, "r2scan_rvv10_gap_without_spin_orbit_coupling_eV": 1.37, "spin_orbit_coupling_included": true, "bare_ionisation_energy_eV": 5.29, "bare_electron_affinity_eV": 3.59}, "film": {"formula": "SrBi2Ta2O9", "space_group": "Cmc2_1", "lattice_lengths_A": [24.755, 5.533, 5.518], "face": "(100)", "cells_in_the_ending": 1, "outer_planes_before_relaxing": "O₂, Bi₂ at 1.3 Å, O₂ at 2.3 Å (the cut goes through a plane of O₄, and leaves it partly filled, with O₂)", "on_the_relaxed_bare_face": "each element's outermost atom lies at a depth of 0.0 Å for O, 1.1 Å for Bi, 4.2 Å for Ta and 6.3 Å for Sr", "note": "The lattice lengths are the unstrained crystal's, and the bare levels the strained film's.", "hse06_gap_eV": 3.74, "r2scan_rvv10_gap_without_spin_orbit_coupling_eV": 2.9, "spin_orbit_coupling_included": true, "bare_ionisation_energy_eV": 8.59, "bare_electron_affinity_eV": 4.86}, "fit": "2 cells of SrBi₂Ta₂O₉(100) on 1 of ZnSiAs₂(100), with [010] along [010], in 61.0 Å² and 176 atoms; the film is strained by +1.1% and −1.2% in the plane and +0.3% along its normal", "values": {"valence_offset_eV": -2.2, "conduction_offset_eV": -0.16, "work_of_separation_J_per_m2": 1.08, "shortest_distance_across_A": 1.62, "interface_dipole_eV": 1.11, "alignment": "staggered (type II), with the lower conduction edge in SrBi₂Ta₂O₉ and the higher valence edge in ZnSiAs₂"}, "standard_errors": {}, "definitions": {"valence_offset_eV": "The film's valence edge less the substrate's.", "conduction_offset_eV": "The film's conduction edge less the substrate's.", "work_of_separation_J_per_m2": "The energy to part the interface into two relaxed slabs, with the film still strained.", "shortest_distance_across_A": "The shortest distance between an atom of the substrate and one of the film.", "interface_dipole_eV": "How far joining raises the film's levels against the substrate's, from where a common vacuum level puts them."}, "search": ["the learned potential PET-MAD, with D3's dispersion, relaxed 32 placings, and has a work of separation of 1.02 J/m² for this one", "ZnSiAs₂ ends, before relaxing and in one cell of its face, in As₂, Zn₂Si₂ at 1.4 Å, As₄ at 2.8 Å (the cut goes through a plane of As₄, and leaves it partly filled, with As₂)", "SrBi₂Ta₂O₉ ends, before relaxing and in one cell of its face, in O₂, Bi₂ at 1.3 Å, O₂ at 2.3 Å (the cut goes through a plane of O₄, and leaves it partly filled, with O₂)"], "other_endings": [], "bonding": "shortest distance across 1.62 Å (O–Si, the film's atom first); contacts within 1.17 times their covalent radii and 0.7 Å of both atoms' shortest: O–Si 1.6 per nm² at 1.62 Å, O–As 1.6 per nm² at 1.83 Å, O–Zn 3.3 per nm² at 1.95–2.06 Å, Bi–Zn 1.6 per nm² at 2.73 Å, Bi–As 3.3 per nm² at 2.73–3.00 Å", "structure": {"cell_A": [[5.592, 0.0, 0.0], [0.0, 10.902, 0.0], [0.0, 0.0, 61.44]], "symbols": "As As Zn Zn Si Si As As As As Zn Zn Si Si As As As As Zn Zn Si Si As As As As Zn Zn Si Si As As As As Zn Zn Si Si As As As As Zn Zn Si Si As As As As Zn Zn Si Si As As As As Zn Zn Si Si As As O O Bi Bi O O Ta Ta O O O O Sr Sr O O O O O O Ta Ta O O Bi Bi O O O O Bi Bi O O Ta Ta O O O O Sr Sr O O O O Ta Ta O O O O Bi Bi O O O O Bi Bi O O Ta Ta O O O O Sr Sr O O O O O O Ta Ta O O Bi Bi O O O O Bi Bi O O Ta Ta O O O O Sr Sr O O O O Ta Ta O O O O Bi Bi O O", "substrate_atoms": 64, "positions_from_the_learned_potential_A": [[1.09, 0.59, 6.79], [4.82, 9.71, 6.94], [2.11, 6.35, 8.58], [0.36, 2.21, 8.45], [2.85, 10.7, 8.27], [0.4, 8.13, 8.42], [1.54, 9.56, 9.86], [4.31, 6.88, 9.59], [4.02, 1.4, 9.6], [1.39, 4.14, 9.62], [5.53, 0.07, 11.05], [2.88, 8.11, 11.15], [5.54, 5.44, 11.01], [2.77, 2.78, 11.04], [4.19, 4.09, 12.39], [1.47, 1.36, 12.46], [1.33, 6.81, 12.46], [4.19, 9.54, 12.53], [2.8, 5.45, 13.86], [5.59, 2.73, 13.86], [2.8, 10.9, 13.86], [5.59, 8.18, 13.86], [1.4, 9.54, 15.18], [4.26, 6.81, 15.25], [4.12, 1.36, 15.25], [1.4, 4.09, 15.32], [5.59, 10.9, 16.65], [2.8, 8.18, 16.65], [5.59, 5.45, 16.65], [2.8, 2.73, 16.65], [4.19, 4.09, 17.98], [1.47, 1.36, 18.05], [1.33, 6.81, 18.05], [4.19, 9.54, 18.12], [2.8, 5.45, 19.45], [5.59, 2.73, 19.45], [2.8, 10.9, 19.45], [5.59, 8.18, 19.45], [1.4, 9.54, 20.78], [4.26, 6.81, 20.85], [4.12, 1.36, 20.85], [1.4, 4.09, 20.92], [5.59, 10.9, 22.24], [2.8, 8.18, 22.24], [5.59, 5.45, 22.24], [2.8, 2.73, 22.24], [4.23, 4.06, 23.54], [1.46, 1.32, 23.64], [1.3, 6.87, 23.63], [4.17, 9.57, 23.76], [2.86, 5.5, 24.85], [5.53, 2.62, 25.02], [2.73, 10.87, 25.12], [0.01, 8.24, 25.1], [1.39, 9.53, 26.61], [4.26, 6.79, 26.35], [4.03, 1.35, 26.48], [1.53, 4.04, 26.21], [5.48, 0.12, 28.01], [2.89, 7.99, 27.94], [0.29, 5.52, 27.48], [2.84, 2.94, 27.8], [4.75, 3.95, 28.74], [1.36, 6.57, 29.19], [1.04, 2.54, 54.65], [0.34, 5.26, 54.65], [1.65, 6.37, 53.55], [5.33, 3.64, 53.55], [1.46, 3.98, 52.24], [5.51, 1.25, 52.24], [2.06, 3.94, 50.44], [4.92, 1.21, 50.44], [3.44, 5.37, 50.51], [3.53, 2.65, 50.5], [0.73, 2.57, 49.97], [0.65, 5.3, 49.97], [4.87, 3.9, 48.37], [2.11, 1.18, 48.37], [4.64, 1.27, 48.37], [2.33, 3.99, 48.37], [0.61, 5.26, 46.66], [0.76, 2.54, 46.66], [3.59, 2.72, 46.27], [3.38, 5.44, 46.26], [4.9, 1.21, 46.26], [2.08, 3.94, 46.27], [5.24, 1.3, 44.42], [1.74, 4.01, 44.41], [5.11, 3.6, 43.42], [1.98, 6.33, 43.39], [3.58, 2.39, 42.2], [3.45, 5.12, 42.19], [0.65, 5.13, 42.13], [0.78, 2.38, 42.12], [4.77, 6.34, 40.93], [2.32, 3.59, 40.89], [4.53, 4.0, 39.9], [2.45, 1.31, 39.9], [4.88, 3.94, 38.05], [2.11, 1.21, 38.05], [0.58, 5.44, 38.06], [0.79, 2.71, 38.05], [3.56, 2.55, 37.65], [3.41, 5.27, 37.66], [2.07, 3.9, 35.95], [4.91, 1.18, 35.95], [1.85, 1.27, 35.95], [5.12, 3.99, 35.95], [3.45, 5.29, 34.34], [3.53, 2.55, 34.28], [2.12, 1.24, 33.82], [4.87, 3.94, 33.87], [0.75, 2.66, 33.8], [0.66, 5.37, 33.84], [2.42, 1.08, 31.99], [4.33, 4.04, 32.08], [2.4, 4.51, 31.13], [4.86, 7.14, 30.87], [3.98, 5.22, 29.8], [2.19, 2.83, 29.27], [1.04, 7.99, 54.65], [0.34, 10.71, 54.65], [1.65, 0.92, 53.55], [5.33, 9.1, 53.55], [1.46, 9.43, 52.24], [5.51, 6.7, 52.24], [2.06, 9.39, 50.44], [4.92, 6.66, 50.44], [3.44, 10.83, 50.51], [3.53, 8.1, 50.5], [0.73, 8.02, 49.97], [0.65, 10.75, 49.97], [4.87, 9.35, 48.37], [2.11, 6.63, 48.37], [4.64, 6.72, 48.37], [2.33, 9.44, 48.37], [0.61, 10.72, 46.66], [0.76, 8.0, 46.66], [3.59, 8.17, 46.27], [3.38, 10.89, 46.26], [4.9, 6.66, 46.26], [2.08, 9.39, 46.27], [5.24, 6.75, 44.42], [1.74, 9.46, 44.41], [5.11, 9.05, 43.42], [1.98, 0.88, 43.39], [3.58, 7.84, 42.2], [3.45, 10.57, 42.19], [0.65, 10.58, 42.13], [0.78, 7.84, 42.12], [4.77, 0.89, 40.93], [2.32, 9.04, 40.89], [4.53, 9.45, 39.9], [2.45, 6.76, 39.9], [4.88, 9.39, 38.05], [2.11, 6.66, 38.05], [0.58, 10.89, 38.06], [0.79, 8.16, 38.05], [3.56, 8.0, 37.65], [3.41, 10.72, 37.66], [2.07, 9.35, 35.95], [4.91, 6.63, 35.95], [1.85, 6.72, 35.95], [5.12, 9.44, 35.95], [3.45, 10.73, 34.26], [3.53, 8.02, 34.24], [2.13, 6.68, 33.9], [4.9, 9.44, 33.89], [0.73, 8.09, 33.83], [0.65, 10.82, 33.92], [2.54, 6.52, 32.02], [4.54, 9.44, 31.99], [2.92, 10.11, 30.72], [0.32, 1.73, 30.14], [4.13, 0.37, 29.57], [3.91, 8.43, 29.52]], "relaxed_positions_A": [[1.09, 0.59, 6.79], [4.82, 9.71, 6.94], [2.11, 6.35, 8.58], [0.36, 2.21, 8.45], [2.85, 10.7, 8.27], [0.4, 8.13, 8.42], [1.54, 9.56, 9.86], [4.31, 6.88, 9.59], [4.02, 1.4, 9.6], [1.39, 4.14, 9.62], [5.53, 0.07, 11.05], [2.88, 8.11, 11.15], [5.54, 5.44, 11.01], [2.77, 2.78, 11.04], [4.19, 4.09, 12.39], [1.47, 1.36, 12.46], [1.33, 6.81, 12.46], [4.19, 9.54, 12.53], [2.8, 5.45, 13.86], [5.59, 2.73, 13.86], [2.8, 10.9, 13.86], [5.59, 8.18, 13.86], [1.4, 9.54, 15.18], [4.26, 6.81, 15.25], [4.12, 1.36, 15.25], [1.4, 4.09, 15.32], [5.59, 10.9, 16.65], [2.8, 8.18, 16.65], [5.59, 5.45, 16.65], [2.8, 2.73, 16.65], [4.19, 4.09, 17.98], [1.47, 1.36, 18.05], [1.33, 6.81, 18.05], [4.19, 9.54, 18.12], [2.8, 5.45, 19.45], [5.59, 2.73, 19.45], [2.8, 10.9, 19.45], [5.59, 8.18, 19.45], [1.4, 9.54, 20.78], [4.26, 6.81, 20.85], [4.12, 1.36, 20.85], [1.4, 4.09, 20.92], [5.59, 10.9, 22.24], [2.8, 8.18, 22.24], [5.59, 5.45, 22.24], [2.8, 2.73, 22.24], [4.24, 4.05, 23.54], [1.46, 1.32, 23.64], [1.3, 6.87, 23.63], [4.17, 9.57, 23.77], [2.87, 5.5, 24.86], [5.53, 2.61, 25.04], [2.73, 10.88, 25.13], [0.02, 8.24, 25.09], [1.38, 9.53, 26.59], [4.28, 6.79, 26.34], [4.03, 1.33, 26.52], [1.53, 4.03, 26.23], [5.48, 0.08, 28.04], [2.91, 8.0, 27.92], [0.29, 5.52, 27.48], [2.83, 2.94, 27.83], [4.75, 3.95, 28.74], [1.37, 6.58, 29.18], [1.02, 2.55, 54.66], [0.32, 5.28, 54.66], [1.63, 6.39, 53.56], [5.31, 3.66, 53.56], [1.45, 4.0, 52.25], [5.5, 1.27, 52.25], [2.05, 3.96, 50.45], [4.9, 1.23, 50.45], [3.42, 5.39, 50.52], [3.52, 2.67, 50.52], [0.71, 2.59, 49.99], [0.64, 5.31, 49.98], [4.86, 3.92, 48.38], [2.1, 1.2, 48.38], [4.63, 1.29, 48.38], [2.31, 4.01, 48.38], [0.6, 5.28, 46.67], [0.75, 2.56, 46.67], [3.58, 2.73, 46.28], [3.36, 5.46, 46.27], [4.89, 1.23, 46.27], [2.07, 3.95, 46.28], [5.23, 1.32, 44.43], [1.72, 4.03, 44.42], [5.1, 3.62, 43.43], [1.96, 6.35, 43.4], [3.56, 2.4, 42.21], [3.43, 5.14, 42.2], [0.64, 5.14, 42.14], [0.77, 2.4, 42.13], [4.76, 6.36, 40.94], [2.3, 3.61, 40.9], [4.52, 4.02, 39.91], [2.43, 1.33, 39.91], [4.86, 3.95, 38.06], [2.09, 1.23, 38.06], [0.57, 5.46, 38.07], [0.78, 2.73, 38.06], [3.54, 2.57, 37.66], [3.4, 5.29, 37.67], [2.06, 3.92, 35.96], [4.89, 1.2, 35.96], [1.83, 1.29, 35.96], [5.11, 4.01, 35.96], [3.44, 5.31, 34.35], [3.51, 2.57, 34.27], [2.11, 1.26, 33.83], [4.86, 3.97, 33.87], [0.74, 2.67, 33.82], [0.65, 5.38, 33.86], [2.38, 1.1, 31.98], [4.33, 4.07, 32.09], [2.38, 4.52, 31.11], [4.86, 7.14, 30.83], [3.97, 5.23, 29.79], [2.2, 2.84, 29.32], [1.02, 8.01, 54.66], [0.32, 10.73, 54.66], [1.63, 0.94, 53.56], [5.31, 9.11, 53.56], [1.45, 9.45, 52.25], [5.5, 6.72, 52.25], [2.05, 9.41, 50.45], [4.9, 6.68, 50.45], [3.42, 10.84, 50.52], [3.52, 8.12, 50.52], [0.71, 8.04, 49.99], [0.64, 10.77, 49.98], [4.86, 9.37, 48.38], [2.1, 6.65, 48.38], [4.63, 6.74, 48.38], [2.31, 9.46, 48.38], [0.6, 10.73, 46.67], [0.75, 8.01, 46.67], [3.58, 8.19, 46.28], [3.36, 10.91, 46.27], [4.89, 6.68, 46.27], [2.07, 9.41, 46.28], [5.23, 6.77, 44.43], [1.72, 9.48, 44.42], [5.1, 9.07, 43.43], [1.96, 0.9, 43.4], [3.56, 7.86, 42.21], [3.43, 10.59, 42.2], [0.64, 10.6, 42.14], [0.77, 7.85, 42.13], [4.76, 0.9, 40.94], [2.3, 9.06, 40.9], [4.52, 9.47, 39.91], [2.43, 6.78, 39.91], [4.86, 9.41, 38.06], [2.09, 6.68, 38.06], [0.57, 10.91, 38.07], [0.78, 8.18, 38.06], [3.54, 8.02, 37.66], [3.4, 10.74, 37.67], [2.06, 9.37, 35.96], [4.89, 6.65, 35.96], [1.83, 6.74, 35.96], [5.11, 9.46, 35.96], [3.44, 10.75, 34.27], [3.51, 8.04, 34.25], [2.11, 6.7, 33.9], [4.88, 9.46, 33.89], [0.72, 8.11, 33.84], [0.64, 10.84, 33.94], [2.51, 6.54, 32.03], [4.53, 9.47, 32.0], [2.91, 10.11, 30.72], [0.32, 1.73, 30.18], [4.14, 0.36, 29.58], [3.94, 8.47, 29.51]], "largest_force_eV_per_A": 0.02}, "notes_on_the_results": {"known_limit": "Our DFT code often warns that a k-mesh, which is shifted off Γ, lacks the crystal's symmetry. For 107 bulk crystals with that warning, the HSE06 gaps were within 0.1 eV of VASP's. Its effect on the slabs is untested. ", "warnings": ["ZnSiAs₂'s bare levels, and so the dipole, are those of its partly filled plane, and may be far from a real surface's. So may the line-up, where the crystals hardly bond.", "SrBi₂Ta₂O₉'s bare levels, and so the dipole, are those of its partly filled plane, and may be far from a real surface's. So may the line-up, where the crystals hardly bond.", "The joined cell has rearranged, moving an atom of Bi in SrBi₂Ta₂O₉ by 1.6 Å, and another search could end elsewhere."]}, "run_times": ["structure search with the learned potential PET-MAD and D3 (176 atoms): 810 s on 16 vCPUs (AMD EPYC).", "r²SCAN+rVV10 potentials and edges of a bulk crystal in our DFT code, 2 runs (8 to 28 atoms): 8 to 16 s each on 16 vCPUs (AMD EPYC).", "HSE06 band edges of a bulk crystal in our DFT code (8 atoms): 18 s on 16 vCPUs (Intel Xeon).", "HSE06 band edges of a bulk crystal in our DFT code (28 atoms): 33 s on 60 vCPUs (AMD EPYC).", "r²SCAN+rVV10 relaxation of a slab in our DFT code, 3 runs (64 to 176 atoms): 70 to 1,309 s each on 16 vCPUs (AMD EPYC).", "r²SCAN+rVV10 single point of a slab in our DFT code, 3 runs (64 to 176 atoms): 37 to 349 s each on 16 vCPUs (AMD EPYC, Intel Xeon)."]}